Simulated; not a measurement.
{"material": "Cmcm TiSi₂(021) on Fd-3m La₂Zr₂O₇(110)", "family": "metals on semiconductors and insulators", "design": {"substrate": "La2Zr2O7", "film": "TiSi2 Cmcm", "fit": 1}, "method": "One abrupt interface between two stoichiometric slabs in vacuum, at 0 K, with the film strained to the substrate. Indices are on the axes of each space group's standard setting. Each crystal was relaxed beforehand in r²SCAN+rVV10 in VASP. The learned potential PET-MAD ranked its faces and endings, and with D3 chose the arrangement, and but for magnetic metals and some other magnets set the film's thinning and inner displacements and each slab's far face, which DFT holds as they are. r²SCAN+rVV10 in our DFT code (PAW, 480 eV, dipole correction) relaxed up to 6 Å on each side of the interface, and the same atoms of each slab alone, for up to three pairs of endings. The values are those of the pair with the highest work of separation less the cost of its two cuts, which is the potential's less what the bare slabs gain in DFT. Band edges are those of the unstrained bulk crystals in HSE06, plus any spin–orbit shift from r²SCAN in VASP, lined up by the atoms' potentials in each slab's middle, and followed to the interface along any field there.", "check_against_measurements": {"summary": "The barriers were compared with published measurements on 249 pairs, whatever face was measured and with a pair's two barriers related by its measured gap, and were 0.45 eV off for electrons and 0.53 for holes (root mean square), with the largest misses on wide gaps. Their differences between two substrates under one metal beat predicting none, though for electrons only narrowly without the gaps of over 5 eV, but those between two metals on one substrate didn't: they were 0.44 eV off against 0.38, though 70% of those measured at 0.2 eV or more had the right sign. The works were compared with those of 62 pairs, mostly from liquid drops on ceramics or glass and then raised by 28% (the median by which the solid metals' calculated surface energies exceed their liquids' measured surface tensions), and were 0.76 J/m² too high on average, most of all on nitrides, SiC and diamond, and their differences were worse than predicting none (1.04 against 0.54 J/m²). The dipole is unchecked. Where two metals' barriers were calculated to differ by 0.65 eV or more, the measured difference was typically a third of that, so a ranking of metals is the calculation's, and may not hold in real contacts. The 25 electron barriers that were calculated at 0.6 eV or less, with 1.5 eV or more for holes, were 0.5 eV too low on average. About a fifth of the library was added after this comparison: most of its magnets, ordered alloys and semimetals, every crystal of over 24 atoms, and those with Pr, Nd or a noble gas. Eleven electron barriers with those metals, seven of them Cr's, were then 0.77 eV off, or 0.43 without Cr on BN, which was 2.2 eV too low. Three more were stopped unfinished.", "properties": {"electron barrier": {"bar": "missed, with an error in a change of substrate of 0.63 eV, against a bar of 0.40 and 1.31 for predicting no change", "least_change_taken_as_resolved": "0.65 eV"}, "hole barrier": {"bar": "missed, with an error in a change of substrate of 0.80 eV, against a bar of 0.40 and 1.71 for predicting no change", "least_change_taken_as_resolved": "0.8 eV"}}, "failed": {"a barrier's change between two metals on one substrate": "an error of 0.44 eV, against a bar of 0.40 and 0.38 for predicting no change", "work of separation": "an error in a change of 1.04 J/m², against a bar of 0.45 and 0.54 for predicting no change"}}, "known_limit": "Against measurements of liquid metals on crystals with a gap, this method's works of separation did worse than predicting no change. They are those of ideal, clean faces, and can be many times the measured ones, above all on diamond, SiC and nitrides. Our DFT code often warns that a k-mesh, which is shifted off Γ, lacks the crystal's symmetry. For 107 bulk crystals with that warning, the HSE06 gaps were within 0.1 eV of VASP's. Its effect on the slabs is untested.", "warnings": ["Nothing tests how far the two crystals would react in time, or whether this interface could be grown. Other faces, endings or oxygen contents can give very different values."], "caution": "Some of these results are doubtful; see the notes after them.", "substrate": {"formula": "La2Zr2O7", "space_group": "Fd-3m", "lattice_lengths_A": [10.784, 10.784, 10.784], "face": "(110)", "cells_in_the_ending": 1, "outer_planes_before_relaxing": "O₂, LaZr at 0.3 Å, O₂ at 0.7 Å, La₂Zr₂O₆ at 2.2 Å (the cut goes through a plane of O₄, and leaves it partly filled, with O₂)", "on_the_relaxed_bare_face": "each element's outermost atom lies at a depth of 0.0 Å for O, 0.2 Å for La and 0.3 Å for Zr", "hse06_gap_eV": 5.55, "r2scan_rvv10_gap_without_spin_orbit_coupling_eV": 4.49, "spin_orbit_coupling_included": true, "bare_ionisation_energy_eV": 6.64, "bare_electron_affinity_eV": 1.1}, "film": {"formula": "TiSi2", "space_group": "Cmcm", "lattice_lengths_A": [3.522, 13.501, 3.563], "face": "(021)", "cells_in_the_ending": 1, "outer_planes_before_relaxing": "Si, Si at 0.4 Å, Ti₂ at 1.2 Å, Si at 1.9 Å", "on_the_relaxed_bare_face": "each element's outermost atom lies at a depth of 0.0 Å for Si and 1.0 Å for Ti", "note": "The lattice lengths are the unstrained crystal's, and the bare levels the strained film's.", "bare_work_function_eV": 4.93}, "fit": "6 cells of TiSi₂(021) on 2 of La₂Zr₂O₇(110), with [100] along [001], in 164.5 Å² and 364 atoms; the film is strained by +2.1% and −0.1% in the plane and −0.5% along its normal", "values": {"electron_barrier_eV": 1.68, "hole_barrier_eV": 3.86, "work_of_separation_J_per_m2": 0.87, "shortest_distance_across_A": 1.68, "interface_dipole_eV": 2.15}, "standard_errors": {}, "definitions": {"electron_barrier_eV": "The substrate's conduction edge less the Fermi level.", "hole_barrier_eV": "The Fermi level less the substrate's valence edge.", "work_of_separation_J_per_m2": "The energy to part the interface into two relaxed slabs, with the film still strained.", "shortest_distance_across_A": "The shortest distance between an atom of the substrate and one of the film.", "interface_dipole_eV": "How far joining raises the film's levels against the substrate's, from where a common vacuum level puts them."}, "search": ["the learned potential PET-MAD, with D3's dispersion, relaxed 32 placings, and has a work of separation of 0.93 J/m² for this one", "La₂Zr₂O₇ ends, before relaxing and in one cell of its face, in O₂, LaZr at 0.3 Å, O₂ at 0.7 Å, La₂Zr₂O₆ at 2.2 Å (the cut goes through a plane of O₄, and leaves it partly filled, with O₂)", "TiSi₂ ends, before relaxing and in one cell of its face, in Si, Si at 0.4 Å, Ti₂ at 1.2 Å, Si at 1.9 Å"], "other_endings": [], "bonding": "shortest distance across 1.68 Å (Si–O, the film's atom first); contacts within 1.17 times their covalent radii and 0.7 Å of both atoms' shortest: Si–O 2.4 per nm² at 1.68–1.72 Å, Si–Zr 1.2 per nm² at 2.95–3.09 Å, Si–La 1.2 per nm² at 3.12–3.35 Å, Ti–La 1.2 per nm² at 3.24–3.48 Å, Ti–Zr 1.2 per nm² at 3.41–3.42 Å", "structure": {"cell_A": [[0.0, 10.784, 0.0], [-15.25, 0.0, 0.0], [0.0, 0.0, 46.08]], "symbols": "O O La Zr O O La La Zr Zr O O O O O O O O O O La La Zr Zr O O O O La La Zr Zr O O O O O O O O O O La La Zr Zr O O O O La La Zr Zr O O O O O O O O O O La La Zr Zr O O O O La La Zr Zr O O O O O O O O O O La La Zr Zr O O O O La La Zr Zr O O O O O O O O La Zr O O O O La Zr O O La La Zr Zr O O O O O O O O O O La La Zr Zr O O O O La La Zr Zr O O O O O O O O O O La La Zr Zr O O O O La La Zr Zr O O O O O O O O O O La La Zr Zr O O O O La La Zr Zr O O O O O O O O O O La La Zr Zr O O O O La La Zr Zr O O O O O O O O La Zr O O Si Si Ti Ti Si Si Si Si Ti Ti Si Si Si Si Ti Ti Si Si Si Si Ti Ti Si Si Si Si Ti Ti Si Si Si Si Ti Ti Si Si Si Si Ti Ti Si Si Si Si Ti Ti Si Si Si Si Ti Ti Si Si Si Si Ti Ti Si Si Si Si Ti Ti Si Si Si Si Ti Ti Si Si Si Si Ti Ti Si Si Si Si Ti Ti Si Si Si Si Ti Ti Si Si Si Si Ti Ti Si Si Si Si Ti Ti Si Si Si Si Ti Ti Si Si Si Si Ti Ti Si Si Si Si Ti Ti Si Si Si Si Ti Ti Si Si Si Si Ti Ti Si Si Si Si Ti Ti Si Si Si Si Ti Ti Si Si", "substrate_atoms": 220, "positions_from_the_learned_potential_A": [[-1.7, 8.13, 6.67], [-5.93, 8.14, 6.66], [-3.82, 9.62, 6.89], [-7.63, 9.26, 6.99], [-6.13, 0.01, 7.21], [-1.49, 0.01, 7.21], [-5.7, 6.74, 8.67], [-1.93, 6.74, 8.66], [-5.82, 1.2, 8.83], [-1.81, 1.2, 8.83], [-3.82, 8.34, 8.7], [-7.63, 5.55, 8.81], [-7.63, 2.13, 8.76], [-3.81, 0.68, 8.54], [-7.62, 8.57, 8.82], [-3.81, 5.23, 8.74], [-6.03, 10.75, 10.35], [-5.37, 2.71, 10.21], [-2.26, 2.71, 10.2], [-1.6, 10.75, 10.35], [-7.63, 4.05, 10.51], [-3.81, 9.31, 10.74], [-7.63, 9.36, 10.73], [-3.81, 4.12, 10.51], [-1.6, 8.11, 10.99], [-2.24, 5.39, 11.02], [-5.38, 5.39, 11.02], [-6.03, 8.11, 11.0], [-1.91, 1.35, 12.55], [-5.72, 1.35, 12.55], [-1.91, 6.74, 12.55], [-5.72, 6.74, 12.55], [-7.63, 2.7, 12.55], [-3.81, 0.0, 12.55], [-3.81, 7.63, 12.55], [-7.63, 5.85, 12.55], [-3.81, 3.16, 12.55], [-7.63, 10.32, 12.55], [-2.23, 5.39, 14.13], [-1.58, 8.09, 14.13], [-6.05, 8.09, 14.13], [-5.39, 5.39, 14.13], [-3.81, 9.44, 14.46], [-7.63, 4.04, 14.46], [-3.81, 4.04, 14.46], [-7.63, 9.44, 14.46], [-5.39, 2.7, 14.79], [-6.05, 0.0, 14.79], [-1.58, 0.0, 14.79], [-2.23, 2.7, 14.79], [-5.72, 6.74, 16.37], [-1.91, 6.74, 16.37], [-5.72, 1.35, 16.37], [-1.91, 1.35, 16.37], [-3.81, 8.09, 16.37], [-7.63, 5.39, 16.37], [-7.63, 2.23, 16.37], [-3.81, 0.46, 16.37], [-7.63, 8.55, 16.37], [-3.81, 4.93, 16.37], [-6.05, 0.0, 17.94], [-5.39, 2.7, 17.94], [-2.23, 2.7, 17.94], [-1.58, 0.0, 17.94], [-7.63, 4.04, 18.27], [-3.81, 9.44, 18.27], [-7.63, 9.44, 18.27], [-3.81, 4.04, 18.27], [-1.58, 8.09, 18.6], [-2.23, 5.39, 18.6], [-5.39, 5.39, 18.6], [-6.05, 8.09, 18.6], [-1.91, 1.35, 20.18], [-5.72, 1.35, 20.18], [-1.91, 6.74, 20.18], [-5.72, 6.74, 20.18], [-7.63, 2.7, 20.18], [-3.81, 0.0, 20.18], [-3.81, 7.63, 20.18], [-7.63, 5.85, 20.18], [-3.81, 3.16, 20.18], [-7.63, 10.32, 20.18], [-2.24, 5.4, 21.72], [-1.58, 8.12, 21.72], [-6.05, 8.11, 21.78], [-5.37, 5.43, 21.73], [-3.81, 9.27, 21.97], [-7.65, 4.16, 22.13], [-3.8, 4.12, 22.17], [-7.63, 9.38, 22.08], [-5.42, 2.78, 22.41], [-5.98, 0.02, 22.4], [-1.63, 0.0, 22.37], [-2.2, 2.73, 22.48], [-5.67, 6.69, 24.08], [-1.93, 6.67, 24.03], [-5.79, 1.38, 23.83], [-1.8, 1.27, 23.89], [-3.79, 8.29, 24.04], [-7.66, 5.59, 23.92], [-7.62, 2.25, 24.0], [-3.8, 1.09, 24.37], [-7.72, 8.61, 24.04], [-3.82, 5.17, 23.96], [-6.1, 0.02, 25.32], [-1.54, 10.49, 25.22], [-3.84, 9.86, 25.78], [-0.02, 9.26, 25.88], [-1.61, 7.61, 26.33], [-5.91, 8.2, 26.06], [-9.32, 8.13, 6.67], [-13.55, 8.14, 6.66], [-11.44, 9.62, 6.89], [-0.0, 9.26, 6.99], [-13.76, 0.01, 7.21], [-9.12, 0.01, 7.21], [-13.32, 6.74, 8.67], [-9.55, 6.74, 8.66], [-13.44, 1.2, 8.83], [-9.44, 1.2, 8.83], [-11.44, 8.34, 8.7], [-15.25, 5.55, 8.81], [-15.25, 2.13, 8.76], [-11.44, 0.68, 8.54], [-15.25, 8.57, 8.82], [-11.44, 5.23, 8.74], [-13.65, 10.75, 10.35], [-13.0, 2.71, 10.21], [-9.88, 2.71, 10.2], [-9.22, 10.75, 10.35], [-0.0, 4.05, 10.51], [-11.44, 9.31, 10.74], [-0.0, 9.36, 10.73], [-11.44, 4.12, 10.51], [-9.22, 8.11, 10.99], [-9.87, 5.39, 11.02], [-13.01, 5.39, 11.02], [-13.65, 8.11, 11.0], [-9.53, 1.35, 12.55], [-13.34, 1.35, 12.55], [-9.53, 6.74, 12.55], [-13.34, 6.74, 12.55], [-15.25, 2.7, 12.55], [-11.44, 0.0, 12.55], [-11.44, 7.63, 12.55], [-15.25, 5.85, 12.55], [-11.44, 3.16, 12.55], [-15.25, 10.32, 12.55], [-9.86, 5.39, 14.13], [-9.2, 8.09, 14.13], [-13.67, 8.09, 14.13], [-13.02, 5.39, 14.13], [-11.44, 9.44, 14.46], [-15.25, 4.04, 14.46], [-11.44, 4.04, 14.46], [-15.25, 9.44, 14.46], [-13.02, 2.7, 14.79], [-13.67, 0.0, 14.79], [-9.2, 0.0, 14.79], [-9.86, 2.7, 14.79], [-13.34, 6.74, 16.37], [-9.53, 6.74, 16.37], [-13.34, 1.35, 16.37], [-9.53, 1.35, 16.37], [-11.44, 8.09, 16.37], [-15.25, 5.39, 16.37], [-15.25, 2.23, 16.37], [-11.44, 0.46, 16.37], [-15.25, 8.55, 16.37], [-11.44, 4.93, 16.37], [-13.67, 0.0, 17.94], [-13.02, 2.7, 17.94], [-9.86, 2.7, 17.94], [-9.2, 0.0, 17.94], [-15.25, 4.04, 18.27], [-11.44, 9.44, 18.27], [-15.25, 9.44, 18.27], [-11.44, 4.04, 18.27], [-9.2, 8.09, 18.6], [-9.86, 5.39, 18.6], [-13.02, 5.39, 18.6], [-13.67, 8.09, 18.6], [-9.53, 1.35, 20.18], [-13.34, 1.35, 20.18], [-9.53, 6.74, 20.18], [-13.34, 6.74, 20.18], [-15.25, 2.7, 20.18], [-11.44, 0.0, 20.18], [-11.44, 7.63, 20.18], [-15.25, 5.85, 20.18], [-11.44, 3.16, 20.18], [-15.25, 10.32, 20.18], [-9.88, 5.41, 21.71], [-9.19, 8.16, 21.68], [-13.66, 8.11, 21.75], [-13.01, 5.39, 21.71], [-11.39, 9.25, 21.98], [-15.25, 4.06, 22.16], [-11.44, 4.12, 22.17], [-0.01, 9.38, 22.08], [-13.03, 2.71, 22.49], [-13.61, 10.77, 22.39], [-9.27, 0.02, 22.41], [-9.83, 2.77, 22.41], [-13.32, 6.71, 23.93], [-9.61, 6.62, 24.38], [-13.43, 1.25, 23.9], [-9.44, 1.37, 23.84], [-11.37, 8.3, 24.1], [-15.24, 5.49, 23.87], [-15.24, 2.13, 24.1], [-11.43, 1.09, 24.39], [-0.05, 8.48, 23.97], [-11.42, 5.18, 23.96], [-13.71, 10.45, 25.24], [-9.12, 0.01, 25.33], [-11.29, 9.9, 25.83], [-7.6, 9.57, 25.82], [-9.35, 8.27, 26.4], [-13.87, 7.55, 26.11], [-3.13, 3.16, 39.42], [-14.88, 3.16, 39.03], [-4.72, 1.37, 38.38], [-1.5, 1.37, 38.14], [-14.15, 1.37, 37.55], [-3.34, 3.16, 37.11], [-1.09, 3.16, 36.34], [-5.66, 1.37, 35.93], [-3.1, 1.37, 35.27], [-15.05, 1.36, 35.0], [-4.87, 3.17, 34.39], [-1.76, 3.17, 34.02], [-14.77, 3.16, 33.19], [-4.04, 1.39, 32.82], [-1.48, 1.39, 32.21], [-13.44, 1.4, 31.94], [-3.24, 3.2, 31.24], [-0.18, 3.2, 30.86], [-5.58, 1.36, 30.09], [-2.41, 1.39, 29.67], [-15.07, 1.38, 29.09], [-4.21, 3.16, 28.79], [-1.68, 3.1, 28.08], [-13.46, 3.15, 27.75], [-10.75, 4.96, 39.42], [-7.26, 4.96, 39.03], [-12.34, 3.16, 38.38], [-9.13, 3.16, 38.14], [-6.53, 3.16, 37.55], [-10.96, 4.96, 37.11], [-8.72, 4.96, 36.34], [-13.29, 3.17, 35.93], [-10.72, 3.16, 35.27], [-7.43, 3.16, 35.0], [-12.5, 4.96, 34.39], [-9.38, 4.96, 34.02], [-7.15, 4.96, 33.19], [-11.67, 3.17, 32.82], [-9.11, 3.16, 32.18], [-5.82, 3.16, 31.92], [-10.9, 4.95, 31.25], [-7.8, 4.92, 30.87], [-13.2, 3.18, 30.06], [-10.03, 3.19, 29.59], [-7.44, 3.14, 29.0], [-11.9, 5.05, 28.77], [-9.34, 4.99, 28.06], [-5.81, 5.01, 27.74], [-3.13, 6.76, 39.42], [-14.88, 6.76, 39.03], [-4.72, 4.96, 38.38], [-1.5, 4.96, 38.14], [-14.15, 4.96, 37.55], [-3.34, 6.76, 37.11], [-1.09, 6.76, 36.34], [-5.66, 4.96, 35.93], [-3.1, 4.96, 35.27], [-15.05, 4.96, 35.0], [-4.87, 6.76, 34.39], [-1.76, 6.76, 34.02], [-14.77, 6.76, 33.19], [-4.04, 4.95, 32.82], [-1.48, 4.96, 32.19], [-13.45, 4.96, 31.92], [-3.23, 6.72, 31.28], [-0.2, 6.74, 30.87], [-5.58, 4.95, 30.06], [-2.35, 4.97, 29.49], [-15.02, 5.0, 29.01], [-4.19, 6.76, 28.9], [-1.49, 7.03, 27.94], [-13.47, 6.94, 27.63], [-10.75, 8.56, 39.42], [-7.26, 8.56, 39.03], [-12.34, 6.76, 38.38], [-9.13, 6.76, 38.14], [-6.53, 6.76, 37.55], [-10.96, 8.55, 37.11], [-8.72, 8.56, 36.34], [-13.29, 6.76, 35.93], [-10.72, 6.76, 35.27], [-7.43, 6.76, 35.0], [-12.5, 8.56, 34.39], [-9.38, 8.56, 34.02], [-7.15, 8.55, 33.19], [-11.67, 6.75, 32.81], [-9.11, 6.74, 32.19], [-5.81, 6.74, 31.94], [-10.87, 8.56, 31.3], [-7.81, 8.53, 30.88], [-13.24, 6.77, 30.09], [-10.05, 6.72, 29.63], [-7.43, 6.7, 29.13], [-11.88, 8.55, 28.98], [-9.24, 8.45, 28.11], [-5.78, 8.39, 27.76], [-3.13, 10.35, 39.42], [-14.88, 10.35, 39.03], [-4.72, 8.55, 38.38], [-1.5, 8.55, 38.14], [-14.15, 8.56, 37.55], [-3.34, 10.35, 37.11], [-1.09, 10.35, 36.34], [-5.66, 8.56, 35.93], [-3.1, 8.55, 35.27], [-15.05, 8.55, 35.0], [-4.87, 10.35, 34.39], [-1.76, 10.36, 34.02], [-14.77, 10.35, 33.19], [-4.04, 8.54, 32.82], [-1.47, 8.55, 32.22], [-13.44, 8.54, 31.95], [-3.24, 10.36, 31.32], [-0.21, 10.4, 30.91], [-5.57, 8.52, 30.15], [-2.38, 8.53, 29.7], [-15.03, 8.63, 29.22], [-4.22, 10.29, 28.96], [-1.68, 10.33, 28.28], [-13.5, 10.35, 27.94], [-10.75, 1.37, 39.42], [-7.26, 1.37, 39.03], [-12.34, 10.35, 38.38], [-9.13, 10.35, 38.14], [-6.53, 10.35, 37.55], [-10.96, 1.37, 37.11], [-8.72, 1.37, 36.34], [-13.29, 10.36, 35.93], [-10.72, 10.35, 35.27], [-7.43, 10.35, 35.0], [-12.5, 1.37, 34.39], [-9.38, 1.37, 34.02], [-7.15, 1.36, 33.19], [-11.66, 10.37, 32.83], [-9.11, 10.35, 32.19], [-5.82, 10.35, 31.94], [-10.87, 1.38, 31.26], [-7.82, 1.36, 30.85], [-13.17, 10.37, 30.21], [-10.02, 10.34, 29.6], [-7.4, 10.29, 29.09], [-11.85, 1.36, 28.86], [-9.33, 1.36, 28.11], [-5.79, 1.25, 27.77]], "relaxed_positions_A": [[-1.7, 8.13, 6.67], [-5.93, 8.14, 6.66], [-3.82, 9.62, 6.89], [-7.63, 9.26, 6.99], [-6.13, 0.01, 7.21], [-1.49, 0.01, 7.21], [-5.7, 6.74, 8.67], [-1.93, 6.74, 8.66], [-5.82, 1.2, 8.83], [-1.81, 1.2, 8.83], [-3.82, 8.34, 8.7], [-7.63, 5.55, 8.81], [-7.63, 2.13, 8.76], [-3.81, 0.68, 8.54], [-7.62, 8.57, 8.82], [-3.81, 5.23, 8.74], [-6.03, 10.75, 10.35], [-5.37, 2.71, 10.21], [-2.26, 2.71, 10.2], [-1.6, 10.75, 10.35], [-7.63, 4.05, 10.51], [-3.81, 9.31, 10.74], [-7.63, 9.36, 10.73], [-3.81, 4.12, 10.51], [-1.6, 8.11, 10.99], [-2.24, 5.39, 11.02], [-5.38, 5.39, 11.02], [-6.03, 8.11, 11.0], [-1.91, 1.35, 12.55], [-5.72, 1.35, 12.55], [-1.91, 6.74, 12.55], [-5.72, 6.74, 12.55], [-7.63, 2.7, 12.55], [-3.81, 0.0, 12.55], [-3.81, 7.63, 12.55], [-7.63, 5.85, 12.55], [-3.81, 3.16, 12.55], [-7.63, 10.32, 12.55], [-2.23, 5.39, 14.13], [-1.58, 8.09, 14.13], [-6.05, 8.09, 14.13], [-5.39, 5.39, 14.13], [-3.81, 9.44, 14.46], [-7.63, 4.04, 14.46], [-3.81, 4.04, 14.46], [-7.63, 9.44, 14.46], [-5.39, 2.7, 14.79], [-6.05, 0.0, 14.79], [-1.58, 0.0, 14.79], [-2.23, 2.7, 14.79], [-5.72, 6.74, 16.37], [-1.91, 6.74, 16.37], [-5.72, 1.35, 16.37], [-1.91, 1.35, 16.37], [-3.81, 8.09, 16.37], [-7.63, 5.39, 16.37], [-7.63, 2.23, 16.37], [-3.81, 0.46, 16.37], [-7.63, 8.55, 16.37], [-3.81, 4.93, 16.37], [-6.05, 0.0, 17.94], [-5.39, 2.7, 17.94], [-2.23, 2.7, 17.94], [-1.58, 0.0, 17.94], [-7.63, 4.04, 18.27], [-3.81, 9.44, 18.27], [-7.63, 9.44, 18.27], [-3.81, 4.04, 18.27], [-1.58, 8.09, 18.6], [-2.23, 5.39, 18.6], [-5.39, 5.39, 18.6], [-6.05, 8.09, 18.6], [-1.91, 1.35, 20.18], [-5.72, 1.35, 20.18], [-1.91, 6.74, 20.18], [-5.72, 6.74, 20.18], [-7.63, 2.7, 20.18], [-3.81, 0.0, 20.18], [-3.81, 7.63, 20.18], [-7.63, 5.85, 20.18], [-3.81, 3.16, 20.18], [-7.63, 10.32, 20.18], [-2.25, 5.4, 21.73], [-1.58, 8.11, 21.73], [-6.05, 8.11, 21.77], [-5.38, 5.42, 21.74], [-3.8, 9.28, 21.98], [-7.65, 4.15, 22.13], [-3.81, 4.11, 22.17], [-7.63, 9.39, 22.07], [-5.43, 2.77, 22.38], [-5.97, 0.02, 22.39], [-1.64, -0.0, 22.37], [-2.2, 2.72, 22.46], [-5.69, 6.69, 24.04], [-1.94, 6.64, 24.04], [-5.79, 1.38, 23.82], [-1.81, 1.27, 23.89], [-3.79, 8.27, 24.04], [-7.66, 5.57, 23.93], [-7.62, 2.25, 23.98], [-3.8, 1.07, 24.33], [-7.71, 8.56, 24.02], [-3.84, 5.16, 23.96], [-6.1, -0.02, 25.27], [-1.56, 10.46, 25.19], [-3.84, 9.84, 25.79], [-0.05, 9.24, 25.88], [-1.63, 7.57, 26.35], [-5.92, 8.18, 26.11], [-9.32, 8.13, 6.67], [-13.55, 8.14, 6.66], [-11.44, 9.62, 6.89], [-0.0, 9.26, 6.99], [-13.76, 0.01, 7.21], [-9.12, 0.01, 7.21], [-13.32, 6.74, 8.67], [-9.55, 6.74, 8.66], [-13.44, 1.2, 8.83], [-9.44, 1.2, 8.83], [-11.44, 8.34, 8.7], [-15.25, 5.55, 8.81], [-15.25, 2.13, 8.76], [-11.44, 0.68, 8.54], [-15.25, 8.57, 8.82], [-11.44, 5.23, 8.74], [-13.65, 10.75, 10.35], [-13.0, 2.71, 10.21], [-9.88, 2.71, 10.2], [-9.22, 10.75, 10.35], [-0.0, 4.05, 10.51], [-11.44, 9.31, 10.74], [-0.0, 9.36, 10.73], [-11.44, 4.12, 10.51], [-9.22, 8.11, 10.99], [-9.87, 5.39, 11.02], [-13.01, 5.39, 11.02], [-13.65, 8.11, 11.0], [-9.53, 1.35, 12.55], [-13.34, 1.35, 12.55], [-9.53, 6.74, 12.55], [-13.34, 6.74, 12.55], [-15.25, 2.7, 12.55], [-11.44, 0.0, 12.55], [-11.44, 7.63, 12.55], [-15.25, 5.85, 12.55], [-11.44, 3.16, 12.55], [-15.25, 10.32, 12.55], [-9.86, 5.39, 14.13], [-9.2, 8.09, 14.13], [-13.67, 8.09, 14.13], [-13.02, 5.39, 14.13], [-11.44, 9.44, 14.46], [-15.25, 4.04, 14.46], [-11.44, 4.04, 14.46], [-15.25, 9.44, 14.46], [-13.02, 2.7, 14.79], [-13.67, 0.0, 14.79], [-9.2, 0.0, 14.79], [-9.86, 2.7, 14.79], [-13.34, 6.74, 16.37], [-9.53, 6.74, 16.37], [-13.34, 1.35, 16.37], [-9.53, 1.35, 16.37], [-11.44, 8.09, 16.37], [-15.25, 5.39, 16.37], [-15.25, 2.23, 16.37], [-11.44, 0.46, 16.37], [-15.25, 8.55, 16.37], [-11.44, 4.93, 16.37], [-13.67, 0.0, 17.94], [-13.02, 2.7, 17.94], [-9.86, 2.7, 17.94], [-9.2, 0.0, 17.94], [-15.25, 4.04, 18.27], [-11.44, 9.44, 18.27], [-15.25, 9.44, 18.27], [-11.44, 4.04, 18.27], [-9.2, 8.09, 18.6], [-9.86, 5.39, 18.6], [-13.02, 5.39, 18.6], [-13.67, 8.09, 18.6], [-9.53, 1.35, 20.18], [-13.34, 1.35, 20.18], [-9.53, 6.74, 20.18], [-13.34, 6.74, 20.18], [-15.25, 2.7, 20.18], [-11.44, 0.0, 20.18], [-11.44, 7.63, 20.18], [-15.25, 5.85, 20.18], [-11.44, 3.16, 20.18], [-15.25, 10.32, 20.18], [-9.89, 5.42, 21.73], [-9.19, 8.17, 21.66], [-13.66, 8.1, 21.76], [-13.01, 5.39, 21.72], [-11.39, 9.26, 22.01], [-15.25, 4.03, 22.18], [-11.44, 4.11, 22.17], [-0.0, 9.38, 22.09], [-13.03, 2.7, 22.48], [-13.61, 10.76, 22.39], [-9.25, 0.03, 22.4], [-9.83, 2.76, 22.4], [-13.33, 6.68, 23.94], [-9.62, 6.57, 24.4], [-13.43, 1.24, 23.91], [-9.44, 1.38, 23.84], [-11.36, 8.27, 24.11], [-15.25, 5.48, 23.87], [-15.24, 2.13, 24.07], [-11.43, 1.01, 24.34], [-0.05, 8.47, 23.98], [-11.44, 5.14, 23.98], [-13.72, 10.45, 25.25], [-9.11, -0.01, 25.3], [-11.27, 9.89, 25.84], [-7.6, 9.53, 25.77], [-9.32, 8.28, 26.44], [-13.9, 7.52, 26.13], [-3.16, 3.18, 39.46], [-14.91, 3.18, 39.08], [-4.74, 1.38, 38.42], [-1.53, 1.38, 38.19], [-14.18, 1.38, 37.6], [-3.37, 3.17, 37.16], [-1.12, 3.17, 36.38], [-5.69, 1.38, 35.97], [-3.13, 1.38, 35.31], [-15.08, 1.38, 35.04], [-4.9, 3.18, 34.43], [-1.78, 3.18, 34.06], [-14.8, 3.17, 33.23], [-4.06, 1.4, 32.82], [-1.48, 1.4, 32.23], [-13.46, 1.41, 31.95], [-3.23, 3.2, 31.24], [-0.18, 3.21, 30.88], [-5.57, 1.38, 30.11], [-2.39, 1.42, 29.63], [-15.04, 1.4, 29.13], [-4.2, 3.16, 28.8], [-1.65, 3.11, 28.04], [-13.49, 3.18, 27.76], [-10.78, 4.97, 39.46], [-7.28, 4.97, 39.08], [-12.37, 3.17, 38.42], [-9.15, 3.17, 38.19], [-6.56, 3.17, 37.6], [-10.99, 4.97, 37.16], [-8.74, 4.97, 36.38], [-13.31, 3.18, 35.97], [-10.75, 3.17, 35.31], [-7.46, 3.17, 35.04], [-12.53, 4.97, 34.43], [-9.41, 4.97, 34.06], [-7.17, 4.97, 33.23], [-11.68, 3.18, 32.82], [-9.11, 3.17, 32.2], [-5.83, 3.17, 31.94], [-10.88, 4.96, 31.25], [-7.8, 4.94, 30.9], [-13.2, 3.2, 30.07], [-10.02, 3.2, 29.55], [-7.41, 3.15, 29.06], [-11.87, 5.05, 28.77], [-9.28, 4.99, 28.05], [-5.87, 5.0, 27.8], [-3.16, 6.77, 39.46], [-14.91, 6.77, 39.08], [-4.74, 4.97, 38.42], [-1.53, 4.97, 38.19], [-14.18, 4.97, 37.6], [-3.37, 6.77, 37.16], [-1.12, 6.77, 36.38], [-5.69, 4.97, 35.97], [-3.13, 4.97, 35.31], [-15.08, 4.97, 35.04], [-4.9, 6.77, 34.43], [-1.78, 6.77, 34.06], [-14.8, 6.77, 33.23], [-4.05, 4.96, 32.82], [-1.48, 4.97, 32.21], [-13.47, 4.97, 31.94], [-3.21, 6.74, 31.26], [-0.2, 6.76, 30.9], [-5.57, 4.95, 30.1], [-2.33, 5.02, 29.37], [-15.0, 5.0, 29.03], [-4.21, 6.78, 28.91], [-1.45, 7.03, 27.96], [-13.47, 6.97, 27.67], [-10.78, 8.57, 39.46], [-7.28, 8.57, 39.08], [-12.37, 6.77, 38.42], [-9.15, 6.77, 38.19], [-6.56, 6.77, 37.6], [-10.99, 8.57, 37.16], [-8.74, 8.57, 36.38], [-13.31, 6.77, 35.97], [-10.75, 6.77, 35.31], [-7.46, 6.77, 35.04], [-12.53, 8.57, 34.43], [-9.41, 8.57, 34.06], [-7.17, 8.56, 33.23], [-11.68, 6.76, 32.82], [-9.1, 6.75, 32.21], [-5.82, 6.74, 31.95], [-10.83, 8.56, 31.29], [-7.8, 8.55, 30.91], [-13.25, 6.77, 30.07], [-10.03, 6.73, 29.59], [-7.4, 6.72, 29.17], [-11.87, 8.55, 29.0], [-9.19, 8.47, 28.14], [-5.8, 8.43, 27.8], [-3.16, 10.36, 39.46], [-14.91, 10.36, 39.08], [-4.74, 8.57, 38.42], [-1.53, 8.57, 38.19], [-14.18, 8.57, 37.6], [-3.37, 10.36, 37.16], [-1.12, 10.36, 36.38], [-5.69, 8.57, 35.97], [-3.13, 8.57, 35.31], [-15.08, 8.56, 35.04], [-4.9, 10.37, 34.43], [-1.78, 10.37, 34.06], [-14.8, 10.36, 33.23], [-4.05, 8.55, 32.83], [-1.47, 8.57, 32.24], [-13.45, 8.55, 31.96], [-3.22, 10.37, 31.33], [-0.2, 10.4, 30.94], [-5.57, 8.54, 30.16], [-2.39, 8.53, 29.66], [-15.02, 8.65, 29.23], [-4.21, 10.31, 28.98], [-1.65, 10.35, 28.27], [-13.52, 10.36, 27.94], [-10.78, 1.38, 39.46], [-7.28, 1.38, 39.08], [-12.37, 10.36, 38.42], [-9.15, 10.36, 38.19], [-6.56, 10.36, 37.6], [-10.99, 1.38, 37.16], [-8.74, 1.38, 36.38], [-13.31, 10.37, 35.97], [-10.75, 10.36, 35.31], [-7.46, 10.36, 35.04], [-12.53, 1.38, 34.43], [-9.41, 1.38, 34.06], [-7.17, 1.37, 33.23], [-11.67, 10.37, 32.83], [-9.09, 10.36, 32.22], [-5.83, 10.36, 31.95], [-10.85, 1.38, 31.27], [-7.81, 1.37, 30.88], [-13.18, 10.39, 30.21], [-10.02, 10.35, 29.53], [-7.39, 10.3, 29.09], [-11.84, 1.38, 28.87], [-9.31, 1.39, 28.1], [-5.84, 1.26, 27.81]], "largest_force_eV_per_A": 0.058}, "notes_on_the_results": {"warnings": ["La₂Zr₂O₇'s bare levels, and so the dipole, are those of its partly filled plane, and may be far from a real surface's. So may the line-up, where the crystals hardly bond."]}, "run_times": ["structure search with the learned potential PET-MAD and D3 (364 atoms): 1,090 s on 16 vCPUs (AMD EPYC).", "r²SCAN+rVV10 potentials and edges of a bulk crystal in our DFT code (22 atoms): 9 s on 16 vCPUs (AMD EPYC).", "HSE06 band edges of a bulk crystal in our DFT code (22 atoms): 13 s on 60 vCPUs (AMD EPYC).", "r²SCAN+rVV10 relaxation of a slab in our DFT code, 3 runs (144 to 364 atoms): 107 to 1,623 s each on 16 vCPUs (AMD EPYC).", "r²SCAN+rVV10 single point of a slab in our DFT code (364 atoms): 540 s on 60 vCPUs (AMD EPYC).", "r²SCAN+rVV10 single point of a slab in our DFT code, 2 runs (144 to 220 atoms): 71 to 659 s each on 16 vCPUs (Intel Xeon)."]}